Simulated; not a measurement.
{"series": "Selective deposition: each precursor on a layer of SiMe₃(NMe₂) [(dimethylamino)trimethylsilane] on bare CoSi₂(111), ending in a Si–Co–Si trilayer", "what_changes": "the precursor", "about": "These values are gathered from the members' own records, and the series may have further members that aren't given here. A pair of members is compared in the methods that have both. The methods disagree on it if two put it in opposite orders, each by more than any stated margin, and it's otherwise too close to tell if one is within that margin. Signs are counted likewise. A percentage is null where the mean size is within the margin. Agreement between methods doesn't show that they're right.", "quantities": [{"quantity": "the whole precursor's adsorption energy on the full layer, in eV", "methods_and_checks": ["Plane-wave PAW DFT on slabs in the DFT code. Learned potentials proposed the structures, r²SCAN+rVV10 converged them, and any other method is a single point on those. Energies have no zero-point terms. Each member has the fastest of its searched reactions, by transition-state theory at 250 °C and 10 Pa, so the sort can change along the series. A product can fall back until its by-product leaves, or until a further step uses it up, which is assumed to take a second. An H atom that splits off an arriving molecule on a metal is assumed not to return. The layer is one packing in a small periodic cell, on an ideal slab, and a missing molecule repeats in every cell. A real layer has a range of gaps, and boundaries and dirt, and can spread aside to make room. A co-reactant can also change it, as by hydrolysing a silane's remaining ligands. So these numbers don't say whether a real film grows. No barrier in a layer has been checked against a measurement. Forty cases on layers were searched again, from another seed and with twice the effort. In r²SCAN+rVV10, 76 bound states moved by 0.06 eV on average (5% of the binding), and three were lower by 0.2 to 0.9 eV. 126 reactions' tops moved by 0.15 eV (13% of their mean distance from the gas's level): 12 were lower by 0.2 to 1.3 eV, and 14 higher by 0.2 to 1.0. So the fastest rate at 250 °C moved over a hundredfold on 17 of 75 faces. Both searches share their potentials and their rules for sites, and can miss the same path. These are calculated steps on ideal slabs, and no forecast of whether or where a film grows, even where the methods agree. A rule that we built on such steps called 22 of 50 published cases of selective deposition rightly (44%), where always saying “no selectivity” gets 25."], "members": [{"member": "HfCl₄ [hafnium tetrachloride]", "r²SCAN+rVV10": -0.36, "rev-vdW-DF2": -0.32, "optB88-vdW": -0.49}, {"member": "MoCl₅ [molybdenum pentachloride]", "note": "It's held by a transfer of charge, with no bond, and so this depends on its coverage.", "r²SCAN+rVV10": -1.14, "rev-vdW-DF2": -1.03, "optB88-vdW": -1.27}, {"member": "MoO₂Cl₂ [dichlorodioxomolybdenum]", "note": "It binds more strongly beyond a barrier to its entry.", "r²SCAN+rVV10": -0.48, "rev-vdW-DF2": -0.48, "optB88-vdW": -0.66}]}, {"quantity": "the energy of the fastest reaction's top on the full layer, from the reactants, in eV"}, {"quantity": "the whole precursor's adsorption energy on the layer with one molecule missing, in eV", "methods_and_checks": ["Plane-wave PAW DFT on slabs in the DFT code. Learned potentials proposed the structures, r²SCAN+rVV10 converged them, and any other method is a single point on those. Energies have no zero-point terms. Each member has the fastest of its searched reactions, by transition-state theory at 250 °C and 10 Pa, so the sort can change along the series. A product can fall back until its by-product leaves, or until a further step uses it up, which is assumed to take a second. An H atom that splits off an arriving molecule on a metal is assumed not to return. The layer is one packing in a small periodic cell, on an ideal slab, and a missing molecule repeats in every cell. A real layer has a range of gaps, and boundaries and dirt, and can spread aside to make room. A co-reactant can also change it, as by hydrolysing a silane's remaining ligands. So these numbers don't say whether a real film grows. No barrier in a layer has been checked against a measurement. Forty cases on layers were searched again, from another seed and with twice the effort. In r²SCAN+rVV10, 76 bound states moved by 0.06 eV on average (5% of the binding), and three were lower by 0.2 to 0.9 eV. 126 reactions' tops moved by 0.15 eV (13% of their mean distance from the gas's level): 12 were lower by 0.2 to 1.3 eV, and 14 higher by 0.2 to 1.0. So the fastest rate at 250 °C moved over a hundredfold on 17 of 75 faces. Both searches share their potentials and their rules for sites, and can miss the same path. These are calculated steps on ideal slabs, and no forecast of whether or where a film grows, even where the methods agree. A rule that we built on such steps called 22 of 50 published cases of selective deposition rightly (44%), where always saying “no selectivity” gets 25."], "members": [{"member": "HfCl₄ [hafnium tetrachloride]", "note": "No sound bound state of the whole precursor was found."}, {"member": "MoCl₅ [molybdenum pentachloride]", "note": "It's held by a transfer of charge, with no bond, and so this depends on its coverage.", "r²SCAN+rVV10": -1.38, "rev-vdW-DF2": -1.25, "optB88-vdW": -1.56}, {"member": "MoO₂Cl₂ [dichlorodioxomolybdenum]", "r²SCAN+rVV10": -2.81, "rev-vdW-DF2": -2.28, "optB88-vdW": -2.37}]}, {"quantity": "the energy of the fastest reaction's top on the layer with one molecule missing, from the reactants, in eV"}]}